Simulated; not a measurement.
{"material": "Fm-3m PrN(100) on I4₁/a CaMoO₄(001)", "family": "junctions of semiconductors and insulators", "design": {"substrate": "CaMoO4", "film": "PrN", "fit": 1}, "method": "One abrupt interface between two stoichiometric slabs in vacuum, at 0 K, with the film strained to the substrate. Indices are on the axes of each space group's standard setting. Each crystal was relaxed beforehand in r²SCAN+rVV10 in VASP. The learned potential PET-MAD ranked its faces and endings, and with D3 chose the arrangement, and but for magnetic metals and some other magnets set the film's thinning and inner displacements and each slab's far face, which DFT holds as they are. r²SCAN+rVV10 in our DFT code (PAW, 480 eV, dipole correction) relaxed up to 6 Å on each side of the interface, and the same atoms of each slab alone, for up to three pairs of endings. The values are those of the pair with the highest work of separation less the cost of its two cuts, which is the potential's less what the bare slabs gain in DFT. Band edges are those of the unstrained bulk crystals in HSE06, plus any spin–orbit shift from r²SCAN in VASP, lined up by the atoms' potentials in each slab's middle, and followed to the interface along any field there.", "check_against_measurements": {"summary": "The valence offsets were compared with published measurements on 103 pairs, whatever face was measured, and the conduction offsets on 40, many of them derived from measured gaps. They were 0.91 and 0.93 eV off (root mean square). Half of the valence offsets were within 0.38 eV, but 19 missed by over 1 eV, and the worst by 3.9 eV. Sorted afterwards, those with a face that is said to be made neutral by a partly filled plane, or with a warning of a field, did no better than predicting no change, and those with a gap of over 6 eV were about 1.2 eV off. The work and the dipole are unchecked. About a fifth of the library was added after this comparison: most of its magnets, ordered alloys and semimetals, every crystal of over 24 atoms, and those with Pr, Nd or a noble gas.", "properties": {"valence offset": {"bar": "missed, with a mean error in a change of 0.92 eV, against a bar of 0.35 and 1.76 for predicting no change", "least_change_taken_as_resolved": "0.95 eV"}, "conduction offset": {"bar": "missed, with a mean error in a change of 0.70 eV, against a bar of 0.35 and 1.42 for predicting no change", "least_change_taken_as_resolved": "0.95 eV"}}}, "known_limit": "Our DFT code often warns that a k-mesh, which is shifted off Γ, lacks the crystal's symmetry. For 107 bulk crystals with that warning, the HSE06 gaps were within 0.1 eV of VASP's. Its effect on the slabs is untested.", "warnings": ["The 4f electrons of Pr are held in the core, as for a trivalent atom, by pslibrary's PAW files with an added f projector that was set by agreement with VASP.", "In real PrN, 4f levels can lie inside this gap, which may then be narrower, and neither code has them.", "Nothing tests how far the two crystals would react in time, or whether this interface could be grown. Other faces, endings or oxygen contents can give very different values."], "caution": "Some of these results are doubtful; see the notes after them.", "substrate": {"formula": "CaMoO4", "space_group": "I4_1/a", "lattice_lengths_A": [5.209, 5.209, 11.305], "face": "(001)", "cells_in_the_ending": 1, "outer_planes_before_relaxing": "O₂, CaMo at 1.0 Å, O₂ at 1.9 Å, O₂ at 2.8 Å", "on_the_relaxed_bare_face": "each element's outermost atom lies at a depth of 0.0 Å for O, 1.0 Å for Mo and 1.0 Å for Ca", "hse06_gap_eV": 4.82, "r2scan_rvv10_gap_without_spin_orbit_coupling_eV": 3.75, "spin_orbit_coupling_included": true, "bare_ionisation_energy_eV": 8.49, "bare_electron_affinity_eV": 3.67}, "film": {"formula": "PrN", "space_group": "Fm-3m", "lattice_lengths_A": [5.202, 5.202, 5.202], "face": "(100)", "cells_in_the_ending": 1, "outer_planes_before_relaxing": "PrN, PrN at 2.6 Å", "on_the_relaxed_bare_face": "each element's outermost atom lies at a depth of 0.0 Å for Pr and 0.1 Å for N", "note": "The lattice lengths are the unstrained crystal's, and the bare levels the strained film's.", "hse06_gap_eV": 0.42, "r2scan_rvv10_gap_without_spin_orbit_coupling_eV": 0.06, "spin_orbit_coupling_included": true, "bare_ionisation_energy_eV": 3.62, "bare_electron_affinity_eV": 3.21}, "fit": "2 cells of PrN(100) on 1 of CaMoO₄(001), with [010] along [100], in 27.1 Å² and 78 atoms; the film is strained by +0.1% and +0.1% in the plane and +0.2% along its normal", "values": {"valence_offset_eV": 4.4, "conduction_offset_eV": -0.0, "work_of_separation_J_per_m2": 0.81, "shortest_distance_across_A": 2.59, "interface_dipole_eV": -0.46, "alignment": "between types I and II, as the two conduction edges are nearly level"}, "standard_errors": {"valence_offset_eV": 0.2, "conduction_offset_eV": 0.2, "interface_dipole_eV": 0.2}, "definitions": {"valence_offset_eV": "The film's valence edge less the substrate's.", "conduction_offset_eV": "The film's conduction edge less the substrate's.", "work_of_separation_J_per_m2": "The energy to part the interface into two relaxed slabs, with the film still strained.", "shortest_distance_across_A": "The shortest distance between an atom of the substrate and one of the film.", "interface_dipole_eV": "How far joining raises the film's levels against the substrate's, from where a common vacuum level puts them.", "standard_errors": "Rough allowances for tied endings, a field in a slab, charge in r²SCAN's bands or a semimetal's gap on the k-mesh. They aren't statistical, and leave out the method's own error."}, "search": ["the learned potential PET-MAD, with D3's dispersion, relaxed 32 placings, and has a work of separation of 1.18 J/m² for this one", "CaMoO₄ ends, before relaxing and in one cell of its face, in O₂, CaMo at 1.0 Å, O₂ at 1.9 Å, O₂ at 2.8 Å", "PrN ends, before relaxing and in one cell of its face, in PrN, PrN at 2.6 Å", "the potential has no spin, and was given La in place of Pr"], "other_endings": [], "bonding": "shortest distance across 2.59 Å (Pr–O, the film's atom first); contacts within 1.17 times their covalent radii and 0.7 Å of both atoms' shortest: Pr–O 7.4 per nm² at 2.59–2.60 Å", "structure": {"cell_A": [[5.209, 0.0, 0.0], [0.0, 5.209, 0.0], [0.0, 0.0, 56.0]], "symbols": "O O Ca Mo O O O O Ca Mo O O O O Ca Mo O O O O Ca Mo O O O O Ca Mo O O O O Ca Mo O O O O Ca Mo O O Pr N Pr N Pr N Pr N Pr N Pr N Pr N Pr N Pr N Pr N Pr N Pr N Pr N Pr N Pr N Pr N Pr N Pr N", "substrate_atoms": 42, "positions_from_the_learned_potential_A": [[0.88, 4.06, 6.84], [4.33, 1.16, 6.84], [2.6, 2.6, 7.87], [5.21, 0.0, 7.82], [3.92, 4.32, 8.72], [1.28, 0.89, 8.72], [1.26, 3.45, 9.66], [3.96, 1.76, 9.65], [2.6, 0.0, 10.59], [5.21, 2.6, 10.6], [4.41, 3.85, 11.57], [0.8, 1.36, 11.57], [3.4, 1.34, 12.48], [1.81, 3.87, 12.48], [0.0, 0.0, 13.45], [2.6, 2.6, 13.45], [1.34, 1.81, 14.41], [3.87, 3.4, 14.41], [3.87, 0.8, 15.3], [1.34, 4.41, 15.3], [0.0, 2.6, 16.27], [2.6, 0.0, 16.27], [1.81, 1.26, 17.24], [3.4, 3.95, 17.24], [0.8, 3.95, 18.13], [4.41, 1.26, 18.13], [2.6, 2.6, 19.1], [0.0, 0.0, 19.1], [3.95, 4.41, 20.07], [1.26, 0.8, 20.07], [1.27, 3.41, 21.03], [3.95, 1.8, 21.02], [2.6, 0.0, 21.86], [0.0, 2.6, 21.96], [4.36, 3.85, 22.93], [0.85, 1.36, 22.93], [3.48, 1.32, 23.86], [1.74, 3.88, 23.91], [5.2, 5.2, 24.64], [2.62, 2.59, 24.76], [1.45, 1.68, 25.75], [3.82, 3.47, 25.74], [1.4, 1.2, 49.16], [1.41, 3.8, 49.05], [1.4, 3.81, 46.6], [1.4, 1.21, 46.69], [1.4, 1.2, 43.97], [1.4, 3.81, 43.97], [1.4, 3.81, 41.37], [4.01, 3.81, 41.37], [1.4, 1.2, 38.76], [1.4, 3.81, 38.76], [1.4, 3.81, 36.16], [4.01, 3.81, 36.16], [1.4, 1.2, 33.55], [1.4, 3.81, 33.55], [1.4, 3.8, 30.92], [1.41, 1.23, 30.92], [1.4, 1.19, 28.31], [1.35, 3.91, 28.48], [4.01, 3.81, 49.16], [4.01, 1.2, 49.05], [4.01, 1.2, 46.6], [4.0, 3.81, 46.69], [4.01, 3.81, 43.97], [4.01, 1.2, 43.97], [4.01, 1.2, 41.37], [1.4, 1.2, 41.37], [4.01, 3.81, 38.76], [4.01, 1.2, 38.76], [4.01, 1.2, 36.16], [1.4, 1.2, 36.16], [4.01, 3.81, 33.55], [4.01, 1.2, 33.55], [4.01, 1.19, 30.92], [4.0, 3.8, 30.92], [4.01, 3.81, 28.31], [4.04, 1.14, 28.48]], "relaxed_positions_A": [[0.88, 4.06, 6.84], [4.33, 1.16, 6.84], [2.6, 2.6, 7.87], [5.21, 0.0, 7.82], [3.92, 4.32, 8.72], [1.28, 0.89, 8.72], [1.26, 3.45, 9.66], [3.96, 1.76, 9.65], [2.6, 0.0, 10.59], [5.21, 2.6, 10.6], [4.41, 3.85, 11.57], [0.8, 1.36, 11.57], [3.4, 1.34, 12.48], [1.81, 3.87, 12.48], [0.0, 0.0, 13.45], [2.6, 2.6, 13.45], [1.34, 1.81, 14.41], [3.87, 3.4, 14.41], [3.87, 0.8, 15.3], [1.34, 4.41, 15.3], [0.0, 2.6, 16.27], [2.6, 0.0, 16.27], [1.81, 1.26, 17.24], [3.4, 3.95, 17.24], [0.8, 3.95, 18.13], [4.41, 1.26, 18.13], [2.6, 2.6, 19.1], [0.0, 0.0, 19.1], [3.95, 4.41, 20.07], [1.26, 0.8, 20.07], [1.26, 3.41, 20.99], [3.96, 1.8, 20.98], [2.6, -0.0, 21.93], [-0.0, 2.6, 21.95], [4.37, 3.86, 22.9], [0.85, 1.35, 22.9], [3.49, 1.33, 23.81], [1.73, 3.87, 23.84], [5.21, 5.21, 24.69], [2.61, 2.6, 24.74], [1.46, 1.68, 25.71], [3.8, 3.49, 25.7], [1.4, 1.21, 49.04], [1.41, 3.81, 48.94], [1.41, 3.81, 46.48], [1.4, 1.21, 46.57], [1.4, 1.21, 43.86], [1.4, 3.81, 43.86], [1.4, 3.81, 41.25], [4.01, 3.81, 41.25], [1.4, 1.21, 38.64], [1.4, 3.81, 38.64], [1.4, 3.81, 36.04], [4.01, 3.81, 36.04], [1.4, 1.21, 33.43], [1.4, 3.81, 33.43], [1.41, 3.8, 30.83], [1.41, 1.23, 30.81], [1.4, 1.19, 28.26], [1.35, 3.9, 28.38], [4.01, 3.81, 49.04], [4.01, 1.2, 48.94], [4.01, 1.21, 46.48], [4.01, 3.81, 46.57], [4.01, 3.81, 43.86], [4.01, 1.21, 43.86], [4.01, 1.21, 41.25], [1.4, 1.21, 41.25], [4.01, 3.81, 38.64], [4.01, 1.21, 38.64], [4.01, 1.21, 36.04], [1.4, 1.21, 36.04], [4.01, 3.81, 33.43], [4.01, 1.21, 33.43], [4.01, 1.21, 30.82], [4.0, 3.79, 30.81], [4.02, 3.82, 28.27], [4.04, 1.14, 28.37]], "largest_force_eV_per_A": 0.033}, "notes_on_the_results": {"warnings": ["The slab of PrN carries a field, by which its levels are put 0.23 eV higher at the interface than in its middle. The values are less sure for that.", "r²SCAN all but closes PrN's gap, so its edges are less sure.", "In r²SCAN's narrower gaps the two crystals' bands overlap, so charge that passes between them may make the offsets too small."]}, "run_times": ["structure search with the learned potential PET-MAD and D3 (78 atoms): 163 s on 16 vCPUs (AMD EPYC).", "r²SCAN+rVV10 potentials and edges of a bulk crystal in our DFT code, 2 runs (2 to 12 atoms): 4 to 6 s each on 16 vCPUs (AMD EPYC).", "HSE06 band edges of a bulk crystal in our DFT code (12 atoms): 10 s on 16 vCPUs (AMD EPYC).", "HSE06 band edges of a bulk crystal in our DFT code (2 atoms): 28 s on 16 vCPUs (AMD EPYC).", "r²SCAN+rVV10 relaxation of a slab in our DFT code, 3 runs (36 to 78 atoms): 63 to 534 s each on 16 vCPUs (AMD EPYC, Intel Xeon).", "r²SCAN+rVV10 single point of a slab in our DFT code, 3 runs (36 to 78 atoms): 23 to 295 s each on 16 vCPUs (AMD EPYC, Intel Xeon)."]}